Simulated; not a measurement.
{"subject": "Diffusion of Ga along the coincidence interface of Cu(111) with N-terminated TiN(111)", "series": ["Solutes and the host's own atoms diffusing along the coincidence interface of Cu(111) with N-terminated TiN(111), in which the moving element changes", "Diffusion of Ga along interfaces of Cu (fcc), in which the liner or cap changes"], "method": "Plane-wave PAW r²SCAN, at a cutoff of 510 eV, with no spin–orbit coupling, zero-point energy, tunnelling or entropy. The periodic cell has 147 sites and one defect, 8.8 Å from its images. Its size is fixed, as are the atoms at its second interface, 14.0 Å away through the Cu and 8.9 Å on the other side. The perfect crystal's cell has 108 sites, and meshes that are about as dense. A learned potential proposed the defect's forms and the hops between them, some of several atoms at once, from 4.5 Å into the Cu, where heights are negative, to 1.0 Å beyond the interface. The guest wasn't tried on the sites of the TiN or inside that, where it may lie lower. An optimiser of ours then relaxed on r²SCAN's forces the forms that might be lowest, and the forms and saddles of the lowest routes, aiming at 0.03 eV/Å, on 6 k-points and with a Gaussian smearing of 0.25 eV. Those runs had no spin. Hops in which atoms pass from site to site in a ring round the cell were left out. Each relaxed hop was traced from end to end, in steps that move no atom by more than about 1 Å, so a short one may have no points but its ends and its top. No frequencies were calculated. Each energy is a single point on 36 k-points, with a search for lower electronic states, extrapolated from a smearing of 0.15 eV. There the program solves a few k-points and interpolates to the rest, and the search's trials take a coarser mesh. The other methods are such single points on r²SCAN's deciding structures, on 36 k-points, scaled to their own volume of Cu: PBEsol (480 eV, lengths × 0.9964) and RPBE (480 eV, lengths × 1.0269). Lengths, charges and moments are r²SCAN's. A route is a chain of hops that carries Ga on without end, at least partly along the named direction, and its migration barrier is its highest point over that defect's lowest form. A guest and its vacancy or extra atom travel together, within about half the cell's width, so routes on which they part are left out. Each activation energy counts from the lowest state in its own cell, so where the interface binds the mover it can have a higher one than the crystal and still carry more. An activation energy adds the cost of forming that defect from the lowest state of Ga in the same cell, with the host's atoms taken from or given to the perfect crystal.", "known_errors": "In random cases without a gap, a second search, twice as hard and on another potential, changed the easiest direction's value by 0.03 eV on average (2% of the mean value), and by over 0.1 eV in 4 of 32, and the other direction's by 0.02 eV on average (1% of the mean value), and by over 0.1 eV in 3 of 32. In tests, mostly of metals' grain boundaries, a new search in a cell of about twice the area changed the easiest direction's value by 0.15 eV on average (8% of the mean value), and by over 0.1 eV in 7 of 12, and the other direction's by 0.13 eV on average (6% of the mean value), and by over 0.1 eV in 3 of 11. One ordered boundary or interface at 0 K isn't a real one, which is more disordered and has many routes.", "lab_check": "This sort missed its lab check, of activation energies along wires' interfaces. Differences between liners or caps were off by 0.39 eV, or 128% of their measured size. Real liners and caps are often amorphous, and ours are crystals.", "clean_interface": {"method": "r²SCAN", "surface_cells_of_wire_and_partner": [4, 3], "angle_between_their_shortest_lattice_vectors_deg": 30.0, "wire_strain_percent": 0, "partner_principal_strains_percent": [-2.4, -2.4], "wire_thickness_A": 14.0, "partner_thickness_A": 8.9, "wire_atoms_in_a_full_layer": 12, "wire_atoms_added_at_the_interface": 0, "wires_outer_layers": [{"atoms": 12, "spacing_from_the_partners_first_layer_A": 1.69}], "pairs_across_the_interface": {"Cu-N": {"shortest_A": 1.9, "within_2.44_A": {"pairs_per_nm2": 31.6, "mean_A": 2.13}}, "Cu-Ti": {"shortest_A": 2.81, "within_3.5_A": {"pairs_per_nm2": 27.1, "mean_A": 3.06}}}, "work_of_separation_J_m2": 2.07, "work_of_parting_one_layer_within_the_wire_J_m2": 3.47, "found_by": "learned potentials' searches over translations and the number of the wire's atoms, with the lowest forms relaxed in r²SCAN. The orientation and termination were chosen, and the interface was kept sharp."}, "in_the_perfect_crystal": [{"defect": "Ga on a site", "searched": {"PET-MAD": {"starts": 5, "forms": 1}, "r²SCAN": {"forms": 1}}, "forms": [{"form": "A", "Ga": {"neighbours_A": {"Cu": [2.55, 2.55, 2.55, 2.55, 2.55, 2.55, 2.55, 2.55, 2.55, 2.55, 2.55, 2.55]}, "next_atom_beyond_those_A": 3.59, "Voronoi_volume_A3": 11.7, "from_the_nearest_Cu_site_A": 0.0, "Bader_charge_e": 0.27}, "over_the_lowest_form_eV": {"r²SCAN": 0.0}}], "lowest_form_over_the_lowest_state_of_Ga_here_eV": {"r²SCAN": 0.0, "PBEsol": 0.0, "RPBE": 0.0}}, {"defect": "Ga in place of Cu, with one Cu vacancy", "searched": {"PET-MAD": {"starts": 20, "forms": 8, "paths": 22}, "r²SCAN": {"forms": 4, "paths": 2, "further_tops_looked_at": 4}}, "forms": [{"form": "A", "Ga": {"neighbours_A": {"Cu": [2.5, 2.5, 2.51, 2.51, 2.53, 2.54, 2.58, 2.58, 2.58, 2.58, 2.61]}, "next_atom_beyond_those_A": 3.5, "Voronoi_volume_A3": 12.6, "from_the_nearest_Cu_site_A": 0.08, "Bader_charge_e": 0.27}, "emptiest_Cu_site_before_it_was_emptied": {"neighbours_A": {"Cu": [2.53, 2.53, 2.53, 2.53, 2.53, 2.53, 2.53, 2.53, 2.53, 2.53, 2.53, 2.53]}, "next_atom_beyond_those_A": 3.58, "Voronoi_volume_A3": 11.4}, "nearest_atom_to_that_site_now_A": 2.45, "Ga_to_that_A": 2.45, "over_the_lowest_form_eV": {"r²SCAN": 0.0}}, {"form": "B", "Ga": {"neighbours_A": {"Cu": [2.54, 2.55, 2.55, 2.55, 2.55, 2.55, 2.55, 2.55, 2.55, 2.55, 2.56, 2.56]}, "next_atom_beyond_those_A": 3.57, "Voronoi_volume_A3": 11.7, "from_the_nearest_Cu_site_A": 0.02, "Bader_charge_e": 0.27}, "emptiest_Cu_site_before_it_was_emptied": {"neighbours_A": {"Cu": [2.53, 2.53, 2.53, 2.53, 2.53, 2.53, 2.53, 2.53, 2.53, 2.53, 2.53, 2.53]}, "next_atom_beyond_those_A": 3.58, "Voronoi_volume_A3": 11.4}, "nearest_atom_to_that_site_now_A": 2.48, "Ga_to_that_A": 4.37, "over_the_lowest_form_eV": {"r²SCAN": 0.13}}], "lowest_form_over_the_lowest_state_of_Ga_here_eV": {"r²SCAN": 1.04, "PBEsol": 1.13, "RPBE": 0.9}, "main_hops": [{"hop": 1, "between_forms": ["A", "A"], "atoms_that_move_A": [["Ga", 2.37]], "Ga_at_the_top": {"neighbours_A": {"Cu": [2.34, 2.34, 2.34, 2.34, 2.74, 2.74, 2.75, 2.75]}, "next_atom_beyond_those_A": 3.32, "Voronoi_volume_A3": 14.6, "Bader_charge_e": 0.36}, "top_over_its_two_ends_eV": {"r²SCAN": [0.57, 0.57]}, "top_over_the_lowest_form_eV": {"r²SCAN": 0.57}}, {"hop": 2, "between_forms": ["A", "B"], "atoms_that_move_A": [["Cu", 2.46]], "Cu_at_the_top": {"neighbours_A": {"Cu": [2.33, 2.34, 2.34, 2.34, 2.71, 2.72, 2.72, 2.74]}, "next_atom_beyond_those_A": 3.26, "Voronoi_volume_A3": 14.4, "Bader_charge_e": 0.08}, "top_over_its_two_ends_eV": {"r²SCAN": [0.83, 0.7]}, "top_over_the_lowest_form_eV": {"r²SCAN": 0.83}}], "lowest_route_in_any_direction": {"hops_in_a_repeat": 7, "repeat_A": 2.53, "highest_hop": 2, "migration_barrier_eV": {"r²SCAN": 0.83, "PBEsol": 0.84, "RPBE": 0.71}}}, {"defect": "Ga as an interstitial, or on a site beside an interstitial Cu atom", "not_calculated": "The learned potential put this defect's forms, and any routes that it found, over 1 eV above another's."}], "at_the_interface": [{"defect": "Ga on a site", "searched": {"PET-MAD": {"starts": 20, "forms": 4}, "r²SCAN": {"forms": 4}}, "forms": [{"form": "A", "Ga": {"height_A": -2.91, "neighbours_A": {"Cu": [2.45, 2.53, 2.53, 2.54, 2.54, 2.54, 2.55, 2.55, 2.57, 2.57, 2.57, 2.58]}, "next_atom_beyond_those_A": 3.56, "Voronoi_volume_A3": 11.6, "from_the_nearest_Cu_site_A": 0.0, "Bader_charge_e": 0.29}, "over_the_lowest_form_eV": {"r²SCAN": 0.0}}, {"form": "B", "Ga": {"height_A": -2.86, "neighbours_A": {"Cu": [2.54, 2.54, 2.54, 2.54, 2.54, 2.54, 2.55, 2.55, 2.55, 2.57, 2.58, 2.58]}, "next_atom_beyond_those_A": 3.49, "Voronoi_volume_A3": 11.7, "from_the_nearest_Cu_site_A": 0.01, "Bader_charge_e": 0.29}, "over_the_lowest_form_eV": {"r²SCAN": 0.02}}, {"form": "C", "Ga": {"height_A": -0.98, "neighbours_A": {"N": [1.92], "Cu": [2.45, 2.45, 2.45, 2.52, 2.52, 2.52, 2.58, 2.58, 2.58]}, "next_atom_beyond_those_A": 3.35, "Voronoi_volume_A3": 10.8, "from_the_nearest_Cu_site_A": 0.02, "Bader_charge_e": 0.59}, "over_the_lowest_form_eV": {"r²SCAN": 0.11}}], "lowest_form_over_the_lowest_state_of_Ga_here_eV": {"r²SCAN": 0.0, "PBEsol": 0.0, "RPBE": 0.0}}, {"defect": "Ga in place of Cu, with one Cu vacancy", "searched": {"PET-MAD": {"starts": 96, "forms": 65, "paths": 84}, "r²SCAN": {"forms": 11, "paths": 11, "further_tops_looked_at": 1}}, "forms": [{"form": "A", "Ga": {"height_A": -2.79, "neighbours_A": {"Cu": [2.49, 2.5, 2.5, 2.51, 2.53, 2.54, 2.57, 2.58, 2.6, 2.61, 2.63]}, "next_atom_beyond_those_A": 3.41, "Voronoi_volume_A3": 12.7, "from_the_nearest_Cu_site_A": 0.08, "Bader_charge_e": 0.29}, "emptiest_Cu_site_before_it_was_emptied": {"height_A": -0.81, "neighbours_A": {"N": [2.17, 2.18]}, "next_atom_beyond_those_A": 2.51, "Voronoi_volume_A3": 10.9}, "nearest_atom_to_that_site_now_A": 2.19, "Ga_to_that_A": 2.44, "over_the_lowest_form_eV": {"r²SCAN": 0.0}}, {"form": "B", "Ga": {"height_A": -0.77, "neighbours_A": {"N": [2.02, 2.21]}, "next_atom_beyond_those_A": 2.47, "Voronoi_volume_A3": 11.7, "from_the_nearest_Cu_site_A": 0.16, "Bader_charge_e": 0.82}, "emptiest_Cu_site_before_it_was_emptied": {"height_A": -0.81, "neighbours_A": {"N": [2.17, 2.18]}, "next_atom_beyond_those_A": 2.51, "Voronoi_volume_A3": 10.9}, "nearest_atom_to_that_site_now_A": 2.19, "Ga_to_that_A": 2.38, "over_the_lowest_form_eV": {"r²SCAN": 0.19}}, {"form": "C", "Ga": {"height_A": -0.76, "neighbours_A": {"N": [2.04, 2.17]}, "next_atom_beyond_those_A": 2.48, "Voronoi_volume_A3": 11.7, "from_the_nearest_Cu_site_A": 0.13, "Bader_charge_e": 0.83}, "emptiest_Cu_site_before_it_was_emptied": {"height_A": -0.81, "neighbours_A": {"N": [2.17, 2.18]}, "next_atom_beyond_those_A": 2.51, "Voronoi_volume_A3": 10.9}, "nearest_atom_to_that_site_now_A": 2.19, "Ga_to_that_A": 2.4, "over_the_lowest_form_eV": {"r²SCAN": 0.2}}, {"form": "D", "Ga": {"height_A": -0.76, "neighbours_A": {"N": [2.07, 2.14]}, "next_atom_beyond_those_A": 2.46, "Voronoi_volume_A3": 11.7, "from_the_nearest_Cu_site_A": 0.11, "Bader_charge_e": 0.82}, "emptiest_Cu_site_before_it_was_emptied": {"height_A": -0.81, "neighbours_A": {"N": [2.17, 2.18]}, "next_atom_beyond_those_A": 2.51, "Voronoi_volume_A3": 10.9}, "nearest_atom_to_that_site_now_A": 2.19, "Ga_to_that_A": 2.44, "over_the_lowest_form_eV": {"r²SCAN": 0.21}}, {"form": "E", "Ga": {"height_A": -0.77, "neighbours_A": {"N": [2.05, 2.18]}, "next_atom_beyond_those_A": 2.46, "Voronoi_volume_A3": 11.7, "from_the_nearest_Cu_site_A": 0.13, "Bader_charge_e": 0.82}, "emptiest_Cu_site_before_it_was_emptied": {"height_A": -0.81, "neighbours_A": {"N": [2.17, 2.18]}, "next_atom_beyond_those_A": 2.51, "Voronoi_volume_A3": 10.9}, "nearest_atom_to_that_site_now_A": 2.19, "Ga_to_that_A": 2.41, "over_the_lowest_form_eV": {"r²SCAN": 0.22}}], "lowest_form_over_the_lowest_state_of_Ga_here_eV": {"r²SCAN": 0.14, "PBEsol": 0.31, "RPBE": 0.05}, "main_hops": [{"hop": 1, "between_forms": ["D", "C"], "atoms_that_move_A": [["Ga", 2.31]], "Ga_at_the_top": {"height_A": -0.96, "neighbours_A": {"N": [1.89]}, "next_atom_beyond_those_A": 2.29, "Voronoi_volume_A3": 13.8, "Bader_charge_e": 0.75}, "top_over_its_two_ends_eV": {"r²SCAN": [0.28, 0.29]}, "top_over_the_lowest_form_eV": {"r²SCAN": 0.49}}, {"hop": 2, "between_forms": ["one that isn't listed", "E"], "atoms_that_move_A": [["Cu", 2.26]], "Cu_at_the_top": {"height_A": -0.92, "neighbours_A": {"N": [1.9]}, "next_atom_beyond_those_A": 2.31, "Voronoi_volume_A3": 13.5, "Bader_charge_e": 0.32}, "top_over_the_lowest_form_eV": {"r²SCAN": 0.68}}, {"hop": 3, "between_forms": ["one that isn't listed", "B"], "atoms_that_move_A": [["Cu", 2.33]], "Cu_at_the_top": {"height_A": -0.91, "neighbours_A": {"N": [1.9]}, "next_atom_beyond_those_A": 2.3, "Voronoi_volume_A3": 13.5, "Bader_charge_e": 0.31}, "top_over_the_lowest_form_eV": {"r²SCAN": 0.69}}, {"hop": 4, "between_forms": ["one that isn't listed", "E"], "atoms_that_move_A": [["Cu", 2.35]], "Cu_at_the_top": {"height_A": -0.91, "neighbours_A": {"N": [1.9]}, "next_atom_beyond_those_A": 2.31, "Voronoi_volume_A3": 13.5, "Bader_charge_e": 0.31}, "top_over_the_lowest_form_eV": {"r²SCAN": 0.71}}, {"hop": 5, "between_forms": ["E", "B"], "atoms_that_move_A": [["Cu", 2.55]], "Cu_at_the_top": {"height_A": -0.96, "neighbours_A": {"N": [1.89]}, "next_atom_beyond_those_A": 2.31, "Voronoi_volume_A3": 13.7, "Bader_charge_e": 0.27}, "top_over_its_two_ends_eV": {"r²SCAN": [0.51, 0.53]}, "top_over_the_lowest_form_eV": {"r²SCAN": 0.72}}], "lowest_route_along_[-101]": {"hops_in_a_repeat": 16, "repeat_A": {"[-101]": 2.53, "[1-21]": 4.38}, "highest_hop": 5, "migration_barrier_eV": {"r²SCAN": 0.72, "PBEsol": 0.81, "RPBE": 0.5}}, "lowest_route_along_[1-21]": {"hops_in_a_repeat": 16, "repeat_A": {"[-101]": 2.53, "[1-21]": 4.38}, "highest_hop": 5, "migration_barrier_eV": {"r²SCAN": 0.72, "PBEsol": 0.81, "RPBE": 0.5}}}, {"defect": "Ga as an interstitial, or on a site beside an interstitial Cu atom", "not_calculated": "The learned potential put this defect's forms, and any routes that it found, over 1 eV above another's."}], "result": {"in the perfect crystal": {"carried_in_r²SCAN_by": "Ga in place of Cu, with one Cu vacancy", "activation_energy_eV": {"r²SCAN": 1.87, "PBEsol": 1.97, "RPBE": 1.61}}, "along [-101]": {"carried_in_r²SCAN_by": "Ga in place of Cu, with one Cu vacancy", "activation_energy_eV": {"r²SCAN": 0.86, "PBEsol": 1.12, "RPBE": 0.56}}, "along [1-21]": {"carried_in_r²SCAN_by": "Ga in place of Cu, with one Cu vacancy", "activation_energy_eV": {"r²SCAN": 0.86, "PBEsol": 1.12, "RPBE": 0.56}}, "segregation_energy_eV_negative_if_bound": {"r²SCAN": 0.02, "PBEsol": 0.0, "RPBE": 0.0}, "easiest_top_over_the_lowest_state_in_the_perfect_crystal_eV": {"r²SCAN": 0.88, "PBEsol": 1.12, "RPBE": 0.56}, "easiest_direction_less_the_perfect_crystal_eV": {"r²SCAN": -1.01, "PBEsol": -0.85, "RPBE": -1.06}, "agreement": "The methods agree on the sign. In r²SCAN, PBEsol and RPBE the activation energy is lower along the interface. They span 0.21 eV, or 20% of the largest.", "with_the_segregation_energy_counted": {"about": "That difference plus the segregation energy is the change in the activation energy of the flux of Ga, while it's dilute and in equilibrium with the perfect crystal. A strongly bound one soon fills its sites, and then gains less.", "easiest_direction_less_the_perfect_crystal_eV": {"r²SCAN": -0.99, "PBEsol": -0.85, "RPBE": -1.06}, "agreement": "The methods agree on the sign. In r²SCAN, PBEsol and RPBE that flux has a lower activation energy along the interface. They span 0.21 eV, or 20% of the largest."}, "log10_rates": {"about": "The common logarithm of (kT/h) exp(−E/kT), per second, with that activation energy as E. The prefactor is assumed, and entropies and correlation are left out, so it may be off by a few powers of ten.", "at_100_C": {"easiest direction": {"r²SCAN": 1.3, "PBEsol": -2.2, "RPBE": 5.3, "spread": 7.5}, "perfect crystal": {"r²SCAN": -12.4, "PBEsol": -13.7, "RPBE": -8.9, "spread": 4.8}}, "at_400_C": {"easiest direction": {"r²SCAN": 6.7, "PBEsol": 4.8, "RPBE": 9.0, "spread": 4.2}, "perfect crystal": {"r²SCAN": -0.9, "PBEsol": -1.6, "RPBE": 1.1, "spread": 2.7}}}}, "structures": {"of": "Ga in place of Cu, with one Cu vacancy, at the interface, relaxed in r²SCAN", "cell_A": [[7.5849, 4.3791, 0.0], [-7.5849, 4.3791, 0.0], [0.0, 0.0, 22.9093]], "interface_at_z_A": 11.45, "symbols": "Ti Ti Ti N N N Ti Ti Ti N N N Ti Ti Ti N N N Cu Cu Cu Cu Cu Cu Cu Cu Cu Cu Cu Cu N N N Ti Ti Ti N N N Ti Ti Ti N N N N N N Ti Ti Ti N N N Ti Ti Ti N N N N N N Ti Ti Ti N N N Ti Ti Ti N N N Cu Cu Cu Cu Cu Cu Cu Cu Cu Cu Cu Cu Cu Cu Cu Cu Cu Cu Cu Cu Cu Cu Cu Cu Cu Cu Cu Cu Cu Cu Cu Cu Cu Cu Cu Cu Cu Cu Cu Cu Cu Cu Cu Cu Cu Cu Cu Cu Cu Cu Cu Cu Cu Cu Cu Cu Cu Cu Cu Cu Cu Cu Cu Cu Cu Cu Cu Cu Cu Cu Ga", "lowest_form_A": [[1.69, 2.92, 18.44], [1.68, 0.01, 18.44], [4.21, 1.46, 18.44], [-0.0, 2.92, 19.38], [5.05, 0.01, 19.52], [2.52, 1.47, 19.52], [-0.84, 7.3, 18.44], [-0.85, 4.39, 18.44], [1.68, 5.84, 18.44], [-2.53, 7.3, 19.38], [2.52, 4.38, 19.52], [-0.0, 5.84, 19.52], [4.22, 7.3, 18.44], [4.21, 4.39, 18.44], [6.73, 5.84, 18.44], [2.52, 7.3, 19.38], [7.58, 4.38, 19.52], [5.05, 5.84, 19.52], [-0.0, 2.92, 21.28], [1.27, 0.71, 21.13], [3.8, 0.76, 21.13], [2.5, 2.93, 21.13], [-2.53, 7.3, 21.28], [-1.26, 5.09, 21.13], [1.27, 5.14, 21.13], [-0.03, 7.31, 21.13], [2.52, 7.3, 21.28], [3.8, 5.09, 21.13], [6.33, 5.14, 21.13], [5.03, 7.31, 21.13], [0.0, 2.92, 12.39], [5.06, 0.0, 12.26], [2.52, 1.43, 12.26], [3.38, 0.0, 13.36], [0.86, 1.46, 13.33], [3.34, 2.93, 13.23], [1.68, 0.0, 14.67], [4.21, 1.47, 14.65], [1.69, 2.92, 14.65], [2.53, 1.47, 15.88], [-0.01, 2.92, 15.89], [5.06, 0.0, 15.89], [0.84, 1.46, 17.11], [3.36, 2.92, 17.11], [3.37, 0.01, 17.12], [-2.53, 7.3, 12.38], [2.52, 4.42, 12.25], [-0.01, 5.85, 12.26], [0.86, 4.39, 13.32], [-1.68, 5.84, 13.35], [0.84, 7.3, 13.34], [-0.84, 4.39, 14.66], [1.68, 5.84, 14.66], [-0.84, 7.3, 14.66], [-0.01, 5.84, 15.89], [-2.54, 7.3, 15.88], [2.53, 4.38, 15.88], [-1.69, 5.84, 17.12], [0.84, 7.3, 17.12], [0.84, 4.38, 17.11], [2.52, 7.3, 12.4], [7.58, 4.38, 12.25], [5.06, 5.84, 12.27], [5.9, 4.39, 13.35], [3.38, 5.84, 13.35], [5.9, 7.3, 13.34], [4.21, 4.38, 14.65], [6.74, 5.84, 14.66], [4.22, 7.3, 14.67], [5.06, 5.85, 15.89], [2.53, 7.3, 15.9], [7.58, 4.38, 15.89], [3.37, 5.84, 17.12], [5.9, 7.3, 17.12], [5.9, 4.38, 17.11], [1.26, 2.18, 0.32], [2.53, 0.02, 0.32], [5.05, 0.01, 0.27], [3.77, 2.2, 0.32], [2.52, 1.47, 2.38], [1.26, 3.66, 2.37], [-1.27, 3.66, 2.37], [-0.01, 1.46, 2.37], [1.26, 0.74, 4.44], [-0.01, 2.93, 4.44], [2.52, 2.93, 4.43], [3.78, 0.74, 4.44], [2.52, 0.01, 6.5], [1.25, 2.2, 6.5], [3.78, 2.2, 6.5], [5.05, 0.01, 6.49], [1.26, 3.67, 8.55], [-0.02, 1.46, 8.57], [-1.28, 3.66, 8.57], [3.74, 0.77, 10.71], [1.26, 0.79, 10.69], [0.0, 2.93, 10.51], [-1.27, 6.56, 0.32], [-0.0, 4.4, 0.32], [2.52, 4.38, 0.27], [1.25, 6.58, 0.32], [-0.01, 5.85, 2.38], [-1.27, 8.04, 2.37], [-3.8, 8.04, 2.37], [-2.54, 5.84, 2.37], [-1.27, 5.12, 4.43], [-2.53, 7.31, 4.44], [-0.01, 7.31, 4.44], [1.25, 5.12, 4.44], [-0.02, 4.4, 6.5], [-1.27, 6.57, 6.51], [1.25, 6.58, 6.51], [2.52, 4.4, 6.48], [-1.27, 8.03, 8.57], [-0.0, 5.84, 8.62], [-2.54, 5.83, 8.57], [-3.81, 8.06, 8.55], [0.02, 7.3, 10.67], [1.27, 5.04, 10.66], [-1.28, 5.13, 10.66], [-2.57, 7.3, 10.5], [3.79, 6.56, 0.32], [5.06, 4.4, 0.32], [7.58, 4.39, 0.27], [6.3, 6.58, 0.32], [5.05, 5.85, 2.38], [3.79, 8.04, 2.37], [1.25, 8.04, 2.37], [2.52, 5.84, 2.37], [3.79, 5.12, 4.44], [2.52, 7.31, 4.44], [5.05, 7.31, 4.44], [6.32, 5.12, 4.43], [5.06, 4.4, 6.5], [3.78, 6.58, 6.52], [6.3, 6.57, 6.51], [7.57, 4.39, 6.49], [3.8, 8.04, 8.58], [5.04, 5.84, 8.63], [2.51, 5.83, 8.57], [1.24, 8.04, 8.57], [5.06, 7.3, 10.68], [6.29, 5.09, 10.66], [3.73, 5.06, 10.68], [2.52, 7.29, 10.51], [2.52, 1.51, 8.66]], "top_of_the_easiest_route_A": [[1.69, 2.92, 18.44], [1.68, 0.01, 18.44], [4.21, 1.46, 18.44], [-0.0, 2.92, 19.38], [5.05, 0.01, 19.52], [2.52, 1.47, 19.52], [-0.84, 7.3, 18.44], [-0.85, 4.39, 18.44], [1.68, 5.84, 18.44], [-2.53, 7.3, 19.38], [2.52, 4.38, 19.52], [-0.0, 5.84, 19.52], [4.22, 7.3, 18.44], [4.21, 4.39, 18.44], [6.73, 5.84, 18.44], [2.52, 7.3, 19.38], [7.58, 4.38, 19.52], [5.05, 5.84, 19.52], [-0.0, 2.92, 21.28], [1.27, 0.71, 21.13], [3.8, 0.76, 21.13], [2.5, 2.93, 21.13], [-2.53, 7.3, 21.28], [-1.26, 5.09, 21.13], [1.27, 5.14, 21.13], [-0.03, 7.31, 21.13], [2.52, 7.3, 21.28], [3.8, 5.09, 21.13], [6.33, 5.14, 21.13], [5.03, 7.31, 21.13], [0.01, 2.95, 12.38], [5.03, 0.03, 12.28], [2.54, 1.51, 12.32], [3.37, 0.03, 13.37], [0.83, 1.49, 13.34], [3.38, 2.97, 13.42], [1.68, 0.02, 14.66], [4.21, 1.48, 14.68], [1.68, 2.95, 14.68], [2.52, 1.48, 15.9], [-0.0, 2.94, 15.9], [5.05, 0.03, 15.89], [0.84, 1.47, 17.12], [3.36, 2.94, 17.12], [3.37, 0.01, 17.12], [-2.55, 7.34, 12.39], [2.52, 4.39, 12.35], [-0.02, 5.87, 12.28], [0.84, 4.43, 13.32], [-1.7, 5.88, 13.33], [0.83, 7.32, 13.31], [-0.85, 4.41, 14.66], [1.68, 5.86, 14.66], [-0.84, 7.32, 14.67], [-0.01, 5.86, 15.89], [-2.53, 7.31, 15.91], [2.52, 4.41, 15.9], [-1.69, 5.85, 17.12], [0.84, 7.31, 17.12], [0.84, 4.4, 17.12], [2.53, 7.34, 12.36], [7.57, 4.41, 12.28], [5.1, 5.86, 12.28], [5.89, 4.42, 13.34], [3.38, 5.87, 13.26], [5.89, 7.33, 13.34], [4.21, 4.42, 14.67], [6.74, 5.86, 14.67], [4.22, 7.32, 14.65], [5.05, 5.86, 15.89], [2.52, 7.32, 15.88], [7.59, 4.4, 15.89], [3.37, 5.86, 17.12], [5.9, 7.31, 17.12], [5.9, 4.4, 17.12], [1.27, 2.15, 0.31], [2.53, -0.02, 0.31], [5.06, -0.03, 0.27], [3.78, 2.16, 0.31], [2.53, 1.39, 2.37], [1.27, 3.58, 2.36], [-1.26, 3.59, 2.36], [-0.0, 1.39, 2.36], [1.26, 0.63, 4.41], [0.01, 2.82, 4.43], [2.53, 2.8, 4.42], [3.8, 0.62, 4.41], [2.53, -0.16, 6.45], [1.27, 2.04, 6.5], [3.8, 2.04, 6.5], [5.07, -0.13, 6.47], [1.3, 3.49, 8.56], [2.53, 1.18, 8.53], [-0.03, 1.29, 8.54], [-1.27, 3.48, 8.57], [3.94, 0.4, 10.57], [1.1, 0.43, 10.59], [0.04, 2.74, 10.5], [-1.26, 6.52, 0.31], [0.01, 4.36, 0.31], [2.52, 4.34, 0.26], [1.25, 6.54, 0.31], [0.0, 5.77, 2.37], [-1.26, 7.96, 2.36], [-3.8, 7.96, 2.36], [-2.53, 5.77, 2.36], [-1.25, 5.01, 4.42], [-2.53, 7.19, 4.42], [-0.0, 7.2, 4.41], [1.27, 4.99, 4.41], [0.01, 4.23, 6.5], [-1.25, 6.43, 6.48], [1.25, 6.43, 6.43], [2.54, 4.22, 6.46], [-1.24, 7.85, 8.56], [0.02, 5.62, 8.58], [-2.5, 5.66, 8.54], [-3.8, 7.88, 8.56], [0.06, 6.95, 10.6], [2.56, 4.74, 10.5], [-1.19, 4.89, 10.71], [-2.53, 7.1, 10.51], [3.8, 6.53, 0.31], [5.06, 4.36, 0.31], [7.58, 4.35, 0.26], [6.3, 6.54, 0.31], [5.06, 5.77, 2.37], [3.8, 7.96, 2.35], [1.26, 7.96, 2.35], [2.53, 5.76, 2.35], [3.8, 5.0, 4.41], [2.53, 7.19, 4.39], [5.07, 7.2, 4.41], [6.32, 5.01, 4.42], [5.06, 4.23, 6.5], [3.82, 6.43, 6.42], [6.32, 6.43, 6.49], [7.58, 4.25, 6.47], [3.84, 7.82, 8.49], [5.04, 5.63, 8.57], [2.53, 5.72, 8.4], [1.24, 7.83, 8.5], [5.06, 6.96, 10.61], [6.24, 4.86, 10.66], [2.54, 7.14, 10.46], [2.55, 2.42, 10.58]]}, "run_times": ["search for forms and paths on the learned potential PET-MAD, 14 runs (107 to 147 atoms): 1 to 2,228 s each on 8 vCPUs (AMD EPYC, Intel Xeon).", "search for forms and paths on the learned potential PET-MAD, 2 runs (146 to 148 atoms): 767 to 8,786 s each on 16 vCPUs (AMD EPYC).", "force constants on the learned potential PET-MAD, from which DFT's optimiser starts, 9 runs (146 to 147 atoms): 47 to 237 s each on 8 vCPUs (AMD EPYC, Intel Xeon).", "r²SCAN relaxations of forms, paths and saddles in the DFT code, 12 runs (146 to 147 atoms): 10 to 96 s each on one H100.", "r²SCAN single point, with a search for lower electronic states, in the DFT code, 20 runs (107 to 147 atoms): 36 to 56 s each on one H100.", "PBEsol stresses of the perfect crystal, for its lattice, in the DFT code (1 atoms): 4 s on 16 vCPUs (AMD EPYC).", "PBEsol single point, with a search for lower electronic states, in the DFT code, 10 runs (107 to 147 atoms): 22 to 40 s each on one H100.", "RPBE stresses of the perfect crystal, for its lattice, in the DFT code (1 atoms): 5 s on 16 vCPUs (AMD EPYC).", "RPBE single point, with a search for lower electronic states, in the DFT code, 10 runs (107 to 147 atoms): 24 to 43 s each on one H100.", "r²SCAN relaxations of forms, paths and saddles in the DFT code, 7 runs (107 to 108 atoms): 190 to 528 s each on 8 vCPUs (AMD EPYC 9755)."]}